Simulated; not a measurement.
{"material": "I4/mmm Sr₄P₂O(001) on Pnma GeS(001)", "family": "junctions of semiconductors and insulators", "design": {"substrate": "GeS", "film": "Sr4P2O", "fit": 1}, "method": "One abrupt interface between two stoichiometric slabs in vacuum, at 0 K, with the film strained to the substrate. Indices are on the axes of each space group's standard setting. Each crystal was relaxed beforehand in r²SCAN+rVV10 in VASP. The learned potential PET-MAD ranked its faces and endings, and with D3 chose the arrangement, and but for magnetic metals and some other magnets set the film's thinning and inner displacements and each slab's far face, which DFT holds as they are. r²SCAN+rVV10 in our DFT code (PAW, 480 eV, dipole correction) relaxed up to 6 Å on each side of the interface, and the same atoms of each slab alone, for up to three pairs of endings. The values are those of the pair with the highest work of separation less the cost of its two cuts, which is the potential's less what the bare slabs gain in DFT. Band edges are those of the unstrained bulk crystals in HSE06, plus any spin–orbit shift from r²SCAN in VASP, lined up by the atoms' potentials in each slab's middle, and followed to the interface along any field there.", "check_against_measurements": {"summary": "The valence offsets were compared with published measurements on 103 pairs, whatever face was measured, and the conduction offsets on 40, many of them derived from measured gaps. They were 0.91 and 0.93 eV off (root mean square). Half of the valence offsets were within 0.38 eV, but 19 missed by over 1 eV, and the worst by 3.9 eV. Sorted afterwards, those with a face that is said to be made neutral by a partly filled plane, or with a warning of a field, did no better than predicting no change, and those with a gap of over 6 eV were about 1.2 eV off. The work and the dipole are unchecked. About a fifth of the library was added after this comparison: most of its magnets, ordered alloys and semimetals, every crystal of over 24 atoms, and those with Pr, Nd or a noble gas.", "properties": {"valence offset": {"bar": "missed, with a mean error in a change of 0.92 eV, against a bar of 0.35 and 1.76 for predicting no change", "least_change_taken_as_resolved": "0.95 eV"}, "conduction offset": {"bar": "missed, with a mean error in a change of 0.70 eV, against a bar of 0.35 and 1.42 for predicting no change", "least_change_taken_as_resolved": "0.95 eV"}}}, "known_limit": "Our DFT code often warns that a k-mesh, which is shifted off Γ, lacks the crystal's symmetry. For 107 bulk crystals with that warning, the HSE06 gaps were within 0.1 eV of VASP's. Its effect on the slabs is untested.", "warnings": ["Nothing tests how far the two crystals would react in time, or whether this interface could be grown. Other faces, endings or oxygen contents can give very different values."], "caution": "Some of these results are doubtful; see the notes after them.", "substrate": {"formula": "GeS", "space_group": "Pnma", "lattice_lengths_A": [10.519, 3.602, 4.409], "face": "(001)", "cells_in_the_ending": 1, "outer_planes_before_relaxing": "Ge, S₂ at 1.6 Å, Ge at 2.2 Å", "on_the_relaxed_bare_face": "each element's outermost atom lies at a depth of 0.0 Å for Ge and 1.2 Å for S", "hse06_gap_eV": 1.69, "r2scan_rvv10_gap_without_spin_orbit_coupling_eV": 1.3, "spin_orbit_coupling_included": true, "bare_ionisation_energy_eV": 5.12, "bare_electron_affinity_eV": 3.43}, "film": {"formula": "Sr4P2O", "space_group": "I4/mmm", "lattice_lengths_A": [4.796, 4.796, 15.947], "face": "(001)", "cells_in_the_ending": 1, "outer_planes_before_relaxing": "Sr, P at 0.6 Å, Sr₂O at 2.8 Å", "on_the_relaxed_bare_face": "each element's outermost atom lies at a depth of 0.0 Å for Sr, 0.6 Å for P and 2.6 Å for O", "note": "The lattice lengths are the unstrained crystal's, and the bare levels the strained film's.", "hse06_gap_eV": 1.91, "r2scan_rvv10_gap_without_spin_orbit_coupling_eV": 1.52, "spin_orbit_coupling_included": true, "bare_ionisation_energy_eV": 3.75, "bare_electron_affinity_eV": 1.84}, "fit": "5 cells of Sr₄P₂O(001) on 3 of GeS(001), with [120] along [100], in 113.7 Å² and 225 atoms; the film is strained by +0.8% and −1.9% in the plane and +0.4% along its normal", "values": {"valence_offset_eV": 0.17, "conduction_offset_eV": 0.38, "work_of_separation_J_per_m2": 1.01, "shortest_distance_across_A": 2.28, "interface_dipole_eV": -1.21, "alignment": "staggered (type II), with the lower conduction edge in GeS and the higher valence edge in Sr₄P₂O"}, "standard_errors": {}, "definitions": {"valence_offset_eV": "The film's valence edge less the substrate's.", "conduction_offset_eV": "The film's conduction edge less the substrate's.", "work_of_separation_J_per_m2": "The energy to part the interface into two relaxed slabs, with the film still strained.", "shortest_distance_across_A": "The shortest distance between an atom of the substrate and one of the film.", "interface_dipole_eV": "How far joining raises the film's levels against the substrate's, from where a common vacuum level puts them."}, "search": ["the learned potential PET-MAD, with D3's dispersion, relaxed 32 placings, and has a work of separation of 1.01 J/m² for this one", "GeS ends, before relaxing and in one cell of its face, in Ge, S₂ at 1.6 Å, Ge at 2.2 Å", "Sr₄P₂O ends, before relaxing and in one cell of its face, in Sr, P at 0.6 Å, Sr₂O at 2.8 Å"], "other_endings": [], "bonding": "shortest distance across 2.28 Å (P–Ge, the film's atom first); contacts within 1.17 times their covalent radii and 0.7 Å of both atoms' shortest: P–Ge 3.5 per nm² at 2.28–2.56 Å, Sr–S 7.0 per nm² at 2.84–3.25 Å, Sr–Ge 3.5 per nm² at 3.39–3.67 Å", "structure": {"cell_A": [[0.0, 10.519, 0.0], [-10.806, 0.0, 0.0], [0.0, 0.0, 60.48]], "symbols": "Ge S S Ge Ge S S Ge Ge S S Ge Ge S S Ge Ge S S Ge Ge S S Ge Ge S S Ge Ge S S Ge Ge S S Ge Ge S S Ge Ge S S Ge Ge S S Ge Ge S S Ge Ge S S Ge Ge S S Ge Ge S S Ge Ge S S Ge Ge S S Ge Ge S S Ge Ge S S Ge Ge S S Ge Ge S S Ge Ge S S Ge Ge S S Ge Ge S S Ge Ge S S Ge Ge S S Ge Ge S S Ge Ge S S Ge Ge S S Ge Sr P Sr Sr O P Sr Sr P Sr Sr O P Sr Sr P Sr Sr O P Sr Sr P Sr Sr O P Sr Sr P Sr Sr O P Sr Sr P Sr Sr O P Sr Sr P Sr Sr O P Sr Sr P Sr Sr O P Sr Sr P Sr Sr O P Sr Sr P Sr Sr O P Sr Sr P Sr Sr O P Sr Sr P Sr Sr O P Sr Sr P Sr Sr O P Sr Sr P Sr Sr O P Sr Sr P Sr Sr O P Sr", "substrate_atoms": 120, "positions_from_the_learned_potential_A": [[-4.5, 0.47, 7.46], [-6.3, 1.48, 8.73], [-4.5, 8.92, 8.74], [-6.31, 3.92, 9.22], [-6.3, 9.25, 10.34], [-4.5, 3.63, 10.8], [-6.3, 6.89, 10.92], [-4.5, 1.26, 11.52], [-4.5, 6.58, 12.51], [-6.3, 1.61, 13.11], [-4.5, 8.92, 13.22], [-6.3, 3.96, 13.77], [-6.3, 9.22, 14.82], [-4.5, 3.66, 15.36], [-6.3, 6.85, 15.42], [-4.5, 1.3, 15.97], [-4.5, 6.56, 17.02], [-6.3, 1.59, 17.57], [-4.5, 8.92, 17.63], [-6.3, 3.96, 18.18], [-6.3, 9.22, 19.22], [-4.5, 3.66, 19.77], [-6.3, 6.85, 19.83], [-4.5, 1.3, 20.38], [-4.5, 6.56, 21.43], [-6.3, 1.59, 21.98], [-4.5, 8.92, 22.04], [-6.3, 3.96, 22.59], [-6.3, 9.22, 23.63], [-4.5, 3.65, 24.22], [-6.28, 6.85, 24.39], [-4.5, 1.26, 24.72], [-4.47, 6.51, 25.92], [-6.24, 1.4, 26.36], [-4.5, 8.91, 26.66], [-6.33, 3.51, 27.45], [-6.41, 9.01, 28.06], [-4.41, 3.09, 28.98], [-6.51, 6.72, 28.46], [-5.02, 4.22, 31.0], [-0.89, 0.47, 7.46], [-2.69, 1.48, 8.73], [-0.9, 8.92, 8.74], [-2.7, 3.92, 9.22], [-2.7, 9.25, 10.34], [-0.9, 3.63, 10.8], [-2.7, 6.89, 10.92], [-0.89, 1.26, 11.52], [-0.9, 6.58, 12.51], [-2.69, 1.61, 13.11], [-0.9, 8.92, 13.22], [-2.7, 3.96, 13.77], [-2.7, 9.22, 14.82], [-0.9, 3.66, 15.36], [-2.7, 6.85, 15.42], [-0.9, 1.3, 15.97], [-0.9, 6.56, 17.02], [-2.7, 1.59, 17.57], [-0.9, 8.92, 17.63], [-2.7, 3.96, 18.18], [-2.7, 9.22, 19.22], [-0.9, 3.66, 19.77], [-2.7, 6.85, 19.83], [-0.9, 1.3, 20.38], [-0.9, 6.56, 21.43], [-2.7, 1.59, 21.98], [-0.9, 8.92, 22.04], [-2.7, 3.96, 22.59], [-2.7, 9.22, 23.63], [-0.92, 3.67, 24.21], [-2.7, 6.87, 24.34], [-0.9, 1.29, 24.69], [-0.9, 6.61, 25.93], [-2.7, 1.52, 26.36], [-0.87, 9.02, 26.51], [-2.71, 4.49, 27.72], [-2.64, 10.07, 27.72], [-0.79, 3.39, 29.02], [-2.58, 6.46, 29.07], [-1.17, 5.32, 30.56], [-8.1, 0.47, 7.46], [-9.9, 1.48, 8.73], [-8.1, 8.92, 8.74], [-9.91, 3.92, 9.22], [-9.9, 9.25, 10.34], [-8.11, 3.63, 10.8], [-9.9, 6.89, 10.92], [-8.1, 1.26, 11.52], [-8.1, 6.58, 12.51], [-9.9, 1.61, 13.11], [-8.1, 8.92, 13.22], [-9.91, 3.96, 13.77], [-9.91, 9.22, 14.82], [-8.1, 3.66, 15.36], [-9.91, 6.85, 15.42], [-8.1, 1.3, 15.97], [-8.1, 6.56, 17.02], [-9.91, 1.59, 17.57], [-8.1, 8.92, 17.63], [-9.91, 3.96, 18.18], [-9.91, 9.22, 19.22], [-8.1, 3.66, 19.77], [-9.91, 6.85, 19.83], [-8.1, 1.3, 20.38], [-8.1, 6.56, 21.43], [-9.91, 1.59, 21.98], [-8.1, 8.92, 22.04], [-9.91, 3.96, 22.59], [-9.91, 9.22, 23.63], [-8.1, 3.68, 24.22], [-9.96, 6.87, 24.31], [-8.09, 1.31, 24.75], [-8.15, 6.53, 25.95], [-9.96, 1.51, 26.32], [-8.09, 8.97, 26.4], [-9.73, 3.65, 27.36], [-9.81, 9.37, 28.0], [-8.08, 2.62, 28.81], [-10.02, 7.17, 28.73], [-8.31, 6.25, 30.01], [-2.87, 1.84, 53.02], [-10.42, 0.78, 52.45], [-1.78, 10.25, 50.3], [-0.7, 2.89, 50.31], [-2.86, 1.84, 50.41], [-10.43, 0.79, 48.1], [-2.86, 1.84, 47.46], [-10.43, 0.78, 45.06], [-7.18, 10.25, 44.43], [-0.7, 2.89, 42.26], [-1.78, 10.25, 42.26], [-10.43, 0.79, 42.26], [-2.86, 1.84, 40.09], [-10.43, 0.79, 39.45], [-2.86, 1.84, 37.05], [-10.43, 0.79, 36.42], [-1.73, 10.26, 34.3], [-0.78, 2.88, 34.17], [-2.87, 1.82, 34.65], [-10.42, 0.77, 32.06], [-7.67, 0.19, 30.62], [-9.35, 3.95, 53.02], [-6.1, 2.88, 52.45], [-8.26, 1.84, 50.3], [-7.18, 4.99, 50.31], [-9.34, 3.94, 50.41], [-6.1, 2.89, 48.1], [-9.35, 3.94, 47.46], [-6.1, 2.89, 45.06], [-2.86, 1.84, 44.43], [-7.19, 4.99, 42.26], [-8.27, 1.84, 42.26], [-6.1, 2.89, 42.26], [-9.35, 3.94, 40.09], [-6.11, 2.89, 39.45], [-9.35, 3.94, 37.05], [-6.1, 2.89, 36.42], [-8.23, 1.86, 34.32], [-7.14, 5.09, 33.98], [-9.37, 3.98, 33.88], [-6.23, 2.63, 32.17], [-2.54, 1.49, 30.74], [-0.71, 8.15, 53.02], [-8.26, 7.09, 52.45], [-10.43, 6.04, 50.3], [-9.34, 9.2, 50.31], [-0.7, 8.15, 50.41], [-8.27, 7.1, 48.1], [-0.7, 8.15, 47.46], [-8.27, 7.1, 45.06], [-5.02, 6.04, 44.43], [-9.35, 9.2, 42.26], [-10.43, 6.04, 42.26], [-8.27, 7.1, 42.26], [-0.7, 8.15, 40.09], [-8.27, 7.1, 39.45], [-0.7, 8.15, 37.05], [-8.26, 7.1, 36.42], [-10.3, 6.13, 34.23], [-9.31, 9.29, 34.2], [-0.67, 8.11, 34.41], [-8.06, 7.61, 31.96], [-4.88, 7.26, 30.68], [-7.19, 10.26, 53.02], [-3.94, 9.19, 52.45], [-6.1, 8.15, 50.3], [-5.02, 0.79, 50.31], [-7.18, 10.25, 50.41], [-3.94, 9.2, 48.1], [-7.19, 10.25, 47.46], [-3.94, 9.2, 45.06], [-0.7, 8.15, 44.43], [-5.02, 0.79, 42.26], [-6.1, 8.15, 42.26], [-3.94, 9.2, 42.26], [-7.19, 10.25, 40.09], [-3.94, 9.2, 39.45], [-7.19, 10.25, 37.05], [-3.94, 9.2, 36.42], [-6.03, 8.22, 34.25], [-4.95, 0.7, 34.15], [-7.16, 10.28, 34.61], [-3.57, 9.38, 32.1], [-0.58, 8.54, 30.99], [-5.03, 6.05, 53.02], [-1.78, 4.99, 52.45], [-3.94, 3.94, 50.3], [-2.86, 7.1, 50.31], [-5.02, 6.04, 50.41], [-1.78, 4.99, 48.1], [-5.03, 6.04, 47.46], [-1.78, 4.99, 45.06], [-9.35, 3.94, 44.43], [-2.86, 7.1, 42.26], [-3.94, 3.94, 42.26], [-1.78, 4.99, 42.26], [-5.02, 6.04, 40.09], [-1.78, 4.99, 39.45], [-5.02, 6.04, 37.05], [-1.78, 4.99, 36.42], [-4.11, 3.84, 34.43], [-2.86, 7.04, 34.17], [-5.04, 6.06, 34.56], [-2.65, 4.36, 32.01], [-9.31, 3.55, 31.29]], "relaxed_positions_A": [[-4.5, 0.47, 7.46], [-6.3, 1.48, 8.73], [-4.5, 8.92, 8.74], [-6.31, 3.92, 9.22], [-6.3, 9.25, 10.34], [-4.5, 3.63, 10.8], [-6.3, 6.89, 10.92], [-4.5, 1.26, 11.52], [-4.5, 6.58, 12.51], [-6.3, 1.61, 13.11], [-4.5, 8.92, 13.22], [-6.3, 3.96, 13.77], [-6.3, 9.22, 14.82], [-4.5, 3.66, 15.36], [-6.3, 6.85, 15.42], [-4.5, 1.3, 15.97], [-4.5, 6.56, 17.02], [-6.3, 1.59, 17.57], [-4.5, 8.92, 17.63], [-6.3, 3.96, 18.18], [-6.3, 9.22, 19.22], [-4.5, 3.66, 19.77], [-6.3, 6.85, 19.83], [-4.5, 1.3, 20.38], [-4.5, 6.56, 21.43], [-6.3, 1.59, 21.98], [-4.5, 8.92, 22.04], [-6.3, 3.96, 22.59], [-6.3, 9.22, 23.63], [-4.49, 3.64, 24.19], [-6.27, 6.84, 24.35], [-4.51, 1.26, 24.7], [-4.46, 6.54, 25.91], [-6.26, 1.45, 26.32], [-4.52, 8.95, 26.53], [-6.34, 3.59, 27.4], [-6.42, 9.04, 27.99], [-4.43, 3.08, 28.9], [-6.52, 6.74, 28.38], [-5.06, 4.22, 30.95], [-0.89, 0.47, 7.46], [-2.69, 1.48, 8.73], [-0.9, 8.92, 8.74], [-2.7, 3.92, 9.22], [-2.7, 9.25, 10.34], [-0.9, 3.63, 10.8], [-2.7, 6.89, 10.92], [-0.89, 1.26, 11.52], [-0.9, 6.58, 12.51], [-2.69, 1.61, 13.11], [-0.9, 8.92, 13.22], [-2.7, 3.96, 13.77], [-2.7, 9.22, 14.82], [-0.9, 3.66, 15.36], [-2.7, 6.85, 15.42], [-0.9, 1.3, 15.97], [-0.9, 6.56, 17.02], [-2.7, 1.59, 17.57], [-0.9, 8.92, 17.63], [-2.7, 3.96, 18.18], [-2.7, 9.22, 19.22], [-0.9, 3.66, 19.77], [-2.7, 6.85, 19.83], [-0.9, 1.3, 20.38], [-0.9, 6.56, 21.43], [-2.7, 1.59, 21.98], [-0.9, 8.92, 22.04], [-2.7, 3.96, 22.59], [-2.7, 9.22, 23.63], [-0.92, 3.66, 24.19], [-2.69, 6.88, 24.32], [-0.89, 1.28, 24.68], [-0.88, 6.62, 25.93], [-2.7, 1.51, 26.3], [-0.85, 9.06, 26.41], [-2.75, 4.4, 27.63], [-2.65, 10.0, 27.64], [-0.84, 3.38, 28.95], [-2.62, 6.41, 28.93], [-1.24, 5.34, 30.46], [-8.1, 0.47, 7.46], [-9.9, 1.48, 8.73], [-8.1, 8.92, 8.74], [-9.91, 3.92, 9.22], [-9.9, 9.25, 10.34], [-8.11, 3.63, 10.8], [-9.9, 6.89, 10.92], [-8.1, 1.26, 11.52], [-8.1, 6.58, 12.51], [-9.9, 1.61, 13.11], [-8.1, 8.92, 13.22], [-9.91, 3.96, 13.77], [-9.91, 9.22, 14.82], [-8.1, 3.66, 15.36], [-9.91, 6.85, 15.42], [-8.1, 1.3, 15.97], [-8.1, 6.56, 17.02], [-9.91, 1.59, 17.57], [-8.1, 8.92, 17.63], [-9.91, 3.96, 18.18], [-9.91, 9.22, 19.22], [-8.1, 3.66, 19.77], [-9.91, 6.85, 19.83], [-8.1, 1.3, 20.38], [-8.1, 6.56, 21.43], [-9.91, 1.59, 21.98], [-8.1, 8.92, 22.04], [-9.91, 3.96, 22.59], [-9.91, 9.22, 23.63], [-8.1, 3.68, 24.19], [-9.95, 6.87, 24.27], [-8.11, 1.32, 24.76], [-8.14, 6.53, 25.92], [-9.96, 1.56, 26.3], [-8.1, 8.97, 26.32], [-9.75, 3.71, 27.36], [-9.81, 9.39, 27.98], [-8.08, 2.69, 28.75], [-10.06, 7.23, 28.74], [-8.29, 6.33, 29.98], [-2.84, 1.87, 52.97], [-10.4, 0.81, 52.41], [-1.76, 10.28, 50.25], [-0.67, 2.92, 50.26], [-2.83, 1.87, 50.37], [-10.4, 0.82, 48.05], [-2.84, 1.87, 47.42], [-10.4, 0.82, 45.01], [-7.16, 10.28, 44.38], [-0.68, 2.92, 42.21], [-1.76, 10.28, 42.21], [-10.4, 0.82, 42.21], [-2.84, 1.87, 40.04], [-10.4, 0.82, 39.41], [-2.84, 1.87, 37.01], [-10.4, 0.82, 36.37], [-1.73, 10.27, 34.28], [-0.76, 2.89, 34.13], [-2.84, 1.85, 34.59], [-10.41, 0.82, 32.03], [-7.67, 0.22, 30.64], [-9.33, 3.98, 52.97], [-6.07, 2.92, 52.41], [-8.24, 1.87, 50.25], [-7.16, 5.03, 50.26], [-9.32, 3.97, 50.37], [-6.08, 2.92, 48.05], [-9.32, 3.97, 47.42], [-6.08, 2.92, 45.01], [-2.84, 1.87, 44.38], [-7.16, 5.02, 42.21], [-8.24, 1.87, 42.21], [-6.08, 2.92, 42.21], [-9.32, 3.97, 40.04], [-6.08, 2.92, 39.41], [-9.32, 3.97, 37.01], [-6.08, 2.92, 36.37], [-8.21, 1.91, 34.31], [-7.12, 5.15, 33.85], [-9.36, 4.03, 33.78], [-6.26, 2.64, 32.12], [-2.52, 1.45, 30.71], [-0.68, 8.19, 52.97], [-8.24, 7.12, 52.41], [-10.4, 6.08, 50.25], [-9.32, 9.23, 50.26], [-0.67, 8.18, 50.37], [-8.24, 7.13, 48.05], [-0.68, 8.18, 47.42], [-8.24, 7.13, 45.01], [-5.0, 6.08, 44.38], [-9.32, 9.23, 42.21], [-10.4, 6.08, 42.21], [-8.24, 7.13, 42.21], [-0.68, 8.18, 40.04], [-8.24, 7.13, 39.41], [-0.68, 8.18, 37.01], [-8.24, 7.13, 36.37], [-10.32, 6.11, 34.33], [-9.27, 9.32, 34.16], [-0.62, 8.11, 33.9], [-7.94, 7.7, 31.87], [-4.86, 7.28, 30.62], [-7.17, 10.29, 52.97], [-3.91, 9.23, 52.41], [-6.08, 8.18, 50.25], [-5.0, 0.82, 50.26], [-7.16, 10.28, 50.37], [-3.92, 9.23, 48.05], [-7.16, 10.28, 47.42], [-3.92, 9.23, 45.01], [-0.68, 8.18, 44.38], [-5.0, 0.82, 42.21], [-6.08, 8.18, 42.21], [-3.92, 9.23, 42.21], [-7.16, 10.28, 40.04], [-3.92, 9.23, 39.41], [-7.16, 10.28, 37.01], [-3.92, 9.23, 36.37], [-6.0, 8.27, 34.23], [-4.94, 0.75, 34.11], [-7.14, 10.32, 34.56], [-3.57, 9.4, 32.07], [-0.52, 8.48, 31.3], [-5.0, 6.08, 52.97], [-1.75, 5.02, 52.41], [-3.92, 3.97, 50.25], [-2.84, 7.13, 50.26], [-5.0, 6.07, 50.37], [-1.76, 5.02, 48.05], [-5.0, 6.08, 47.42], [-1.76, 5.02, 45.01], [-9.32, 3.97, 44.38], [-2.84, 7.13, 42.21], [-3.92, 3.97, 42.21], [-1.76, 5.03, 42.21], [-5.0, 6.08, 40.04], [-1.76, 5.02, 39.41], [-5.0, 6.08, 37.01], [-1.76, 5.02, 36.37], [-4.08, 3.88, 34.41], [-2.86, 7.06, 34.08], [-5.02, 6.09, 34.49], [-2.7, 4.36, 31.92], [-9.35, 3.58, 31.25]], "largest_force_eV_per_A": 0.041}, "notes_on_the_results": {"warnings": ["The joined cell has rearranged, moving an atom of Ge in GeS by 2.5 Å and an atom of Sr in Sr₄P₂O by 1.4 Å, and another search could end elsewhere.", "The crystals have begun to react or mix, and the values include that. These atoms have lost at least half of their shortest bonds to their own crystal, and are bonded to the other: 1 Ge of GeS (from S to P) and 3 Sr of Sr₄P₂O (from O to S)."]}, "run_times": ["structure search with the learned potential PET-MAD and D3 (225 atoms): 607 s on 16 vCPUs (Intel Xeon).", "r²SCAN+rVV10 potentials and edges of a bulk crystal in our DFT code, 2 runs (7 to 8 atoms): 6 s each on 16 vCPUs (AMD EPYC, Intel Xeon).", "HSE06 band edges of a bulk crystal in our DFT code, 2 runs (7 to 8 atoms): 6 to 9 s each on 16 vCPUs (AMD EPYC).", "r²SCAN+rVV10 relaxation of a slab in our DFT code, 3 runs (105 to 225 atoms): 134 to 2,241 s each on 16 vCPUs (AMD EPYC, Intel Xeon).", "r²SCAN+rVV10 single point of a slab in our DFT code, 3 runs (105 to 225 atoms): 43 to 583 s each on 16 vCPUs (AMD EPYC, Intel Xeon)."]}